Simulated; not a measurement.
{"material": "amorphous Si₆₈Sc₂₆Ta₆ oxynitride with 27% N", "family": "silicate, aluminate and oxynitride glasses", "design": {"Al": 0, "Mg": 0, "Sr": 0, "La": 0, "Y": 0, "Sc": 26, "Ta": 6, "Ti": 0, "nitrogen": 27}, "nominal_atomic_percent": {"Si": 25.43, "Sc": 9.72, "Ta": 2.24, "O": 45.7, "N": 16.9}, "method": "One small cell of this glass, which a learned potential quenched from the melt. r²SCAN in the DFT code relaxed the atoms without spin, in a cell whose volume the potential had set, and HSE06 was run on the result. A gap lies between a cell's highest filled and lowest empty levels at Γ, so tail and defect states count. The formation energy is from the elements' crystals and O₂ and N₂ molecules, with no correction. The quench is many orders of magnitude faster than any real melt's, and the glass has no hydrogen or pores, so a deposited film may be denser or lighter. This composition may crystallise, unmix or lose nitrogen when it is really melted.", "check_against_measurements": "None of these values has been checked against measurements.", "atoms_in_the_cell": {"N": 14, "O": 38, "Sc": 8, "Si": 21, "Ta": 2}, "shows_crystalline_order": false, "formation_energy_ev_per_atom": -2.52, "r2scan_gap_ev": 2.967, "hse06_gap_ev": 4.009, "relaxation": {"converged": true, "steps": 8, "energy_change_ev": -0.157, "largest_force_left_ev_per_angstrom": 0.017}, "structure_from_the_learned_potential": {"cubic_cell_side_angstrom": 10.235, "positions_angstrom": {"N": [[0.22, 8.924, 3.792], [7.701, 2.673, 6.461], [4.934, 3.782, 6.551], [7.533, 10.217, 7.711], [4.682, 6.66, 7.422], [0.758, 4.167, 9.755], [3.562, 5.025, 9.335], [2.418, 1.144, 6.001], [7.998, 0.129, 4.975], [7.158, 4.792, 2.369], [8.563, 5.541, 10.136], [6.573, 5.316, 5.435], [7.17, 9.985, 0.299], [0.865, 8.872, 6.633]], "O": [[6.63, 2.879, 4.17], [3.733, 9.892, 4.033], [0.603, 6.933, 9.699], [7.817, 8.739, 2.774], [2.713, 1.659, 2.195], [5.37, 0.729, 5.874], [0.685, 1.603, 0.63], [3.08, 2.638, 9.708], [0.827, 6.425, 5.461], [5.699, 1.794, 9.422], [9.232, 4.591, 5.017], [5.66, 6.583, 10.126], [5.425, 9.012, 8.541], [4.046, 6.024, 4.87], [8.831, 0.832, 2.476], [2.476, 4.262, 1.584], [3.312, 7.743, 9.494], [6.536, 4.788, 8.644], [4.547, 0.095, 0.999], [5.073, 7.784, 2.502], [9.413, 3.572, 1.603], [0.45, 1.895, 4.249], [6.33, 2.019, 1.743], [1.138, 3.726, 6.175], [2.655, 3.316, 4.162], [8.856, 2.47, 9.461], [6.189, 8.542, 6.056], [8.815, 7.72, 5.133], [4.646, 3.785, 2.645], [10.229, 1.256, 7.132], [9.744, 9.17, 1.031], [9.457, 6.184, 2.396], [3.684, 9.118, 6.584], [2.021, 9.515, 1.446], [1.83, 10.218, 8.595], [2.589, 7.356, 2.527], [7.597, 7.625, 8.869], [9.906, 5.459, 7.604]], "Sc": [[8.009, 5.921, 4.167], [2.593, 0.839, 0.119], [8.617, 2.012, 4.372], [1.676, 8.149, 8.506], [4.126, 6.08, 2.974], [0.616, 7.692, 1.828], [4.947, 3.51, 8.626], [0.681, 0.59, 2.505]], "Si": [[4.974, 5.496, 6.11], [0.319, 7.993, 5.308], [1.291, 0.24, 7.031], [10.07, 5.551, 9.249], [4.982, 8.289, 7.133], [3.094, 3.141, 2.627], [8.707, 9.086, 4.116], [1.668, 2.521, 5.189], [6.45, 3.633, 5.754], [4.301, 6.496, 9.154], [8.336, 9.754, 1.555], [8.625, 5.033, 1.547], [0.15, 5.035, 6.07], [6.26, 3.396, 2.625], [6.787, 10.077, 6.11], [10.059, 2.909, 0.253], [3.828, 0.195, 5.599], [2.448, 4.099, 10.127], [7.086, 6.101, 9.407], [5.927, 0.963, 0.534], [6.997, 9.155, 8.981]], "Ta": [[8.514, 1.666, 7.776], [3.718, 9.031, 2.358]]}}, "structure_relaxed_by_dft": {"cubic_cell_side_angstrom": 10.235, "positions_angstrom": {"N": [[0.21, 8.922, 3.8], [7.706, 2.66, 6.432], [4.917, 3.782, 6.535], [7.534, 10.234, 7.712], [4.693, 6.642, 7.404], [0.773, 4.176, 9.776], [3.618, 5.028, 9.391], [2.408, 1.128, 5.987], [8.005, 0.105, 4.978], [7.179, 4.781, 2.39], [8.561, 5.536, 10.122], [6.553, 5.33, 5.41], [7.157, 9.983, 0.305], [0.837, 8.864, 6.656]], "O": [[6.629, 2.86, 4.18], [3.72, 9.902, 4.022], [0.626, 6.921, 9.76], [7.815, 8.716, 2.783], [2.715, 1.663, 2.191], [5.362, 0.723, 5.861], [0.675, 1.602, 0.628], [3.066, 2.645, 9.752], [0.869, 6.438, 5.463], [5.682, 1.783, 9.419], [9.262, 4.622, 5.049], [5.684, 6.65, 10.099], [5.427, 9.021, 8.525], [4.002, 5.983, 4.844], [8.832, 0.817, 2.471], [2.495, 4.291, 1.618], [3.31, 7.742, 9.441], [6.54, 4.813, 8.616], [4.543, 0.1, 1.015], [5.03, 7.757, 2.517], [9.401, 3.563, 1.591], [0.438, 1.896, 4.246], [6.319, 2.032, 1.738], [1.17, 3.733, 6.176], [2.669, 3.298, 4.173], [8.852, 2.473, 9.453], [6.194, 8.545, 6.057], [8.826, 7.701, 5.139], [4.647, 3.799, 2.661], [10.232, 1.261, 7.112], [9.715, 9.146, 1.025], [9.472, 6.171, 2.379], [3.683, 9.096, 6.557], [2.008, 9.524, 1.434], [1.844, 10.235, 8.576], [2.566, 7.389, 2.535], [7.629, 7.64, 8.841], [9.988, 5.493, 7.62]], "Sc": [[8.019, 5.911, 4.192], [2.583, 0.859, 0.115], [8.592, 1.966, 4.371], [1.644, 8.168, 8.556], [4.046, 6.059, 2.954], [0.577, 7.682, 1.847], [4.97, 3.523, 8.604], [0.694, 0.591, 2.497]], "Si": [[4.954, 5.488, 6.084], [0.323, 7.987, 5.319], [1.28, 0.227, 7.024], [10.086, 5.558, 9.272], [4.983, 8.275, 7.127], [3.102, 3.141, 2.63], [8.706, 9.054, 4.124], [1.66, 2.522, 5.185], [6.448, 3.643, 5.75], [4.322, 6.506, 9.14], [8.317, 9.737, 1.562], [8.622, 5.029, 1.537], [0.193, 5.051, 6.082], [6.256, 3.4, 2.645], [6.781, 10.081, 6.113], [10.056, 2.917, 0.246], [3.825, 0.184, 5.598], [2.467, 4.12, 10.148], [7.088, 6.119, 9.384], [5.914, 0.974, 0.536], [6.997, 9.151, 8.976]], "Ta": [[8.518, 1.674, 7.779], [3.724, 9.029, 2.354]]}}, "run_times": ["a learned potential's quench at 7 K/ps in LAMMPS, 4 melts to a run, 4 runs (401 atoms): 5,306 to 5,923 s each on 4 vCPUs (AMD EPYC).", "a learned potential's quench of 6 small cells in LAMMPS (83 atoms): 332 s on 4 vCPUs (AMD EPYC).", "r²SCAN relaxation, 6 runs (77 to 83 atoms): 21 to 69 s each on 16 vCPUs (AMD EPYC, Intel Xeon).", "r²SCAN single point, 6 runs (77 to 83 atoms): 9 to 10 s each on 16 vCPUs (AMD EPYC, Intel Xeon).", "HSE06 single point, 6 runs (77 to 83 atoms): 12 to 27 s each on 16 vCPUs (AMD EPYC, Intel Xeon)."]}